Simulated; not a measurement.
{"material": "R-3m Bi(01-12) on Pa-3 MgSe₂(100)", "family": "metals on semiconductors and insulators", "design": {"substrate": "MgSe2", "film": "Bi", "fit": 1}, "method": "One abrupt interface between two stoichiometric slabs in vacuum, at 0 K, with the film strained to the substrate. Indices are on the axes of each space group's standard setting. Each crystal was relaxed beforehand in r²SCAN+rVV10 in VASP. The learned potential PET-MAD ranked its faces and endings, and with D3 chose the arrangement, and but for magnetic metals and some other magnets set the film's thinning and inner displacements and each slab's far face, which DFT holds as they are. r²SCAN+rVV10 in our DFT code (PAW, 480 eV, dipole correction) relaxed up to 6 Å on each side of the interface, and the same atoms of each slab alone, for up to three pairs of endings. The values are those of the pair with the highest work of separation less the cost of its two cuts, which is the potential's less what the bare slabs gain in DFT. Band edges are those of the unstrained bulk crystals in HSE06, plus any spin–orbit shift from r²SCAN in VASP, lined up by the atoms' potentials in each slab's middle, and followed to the interface along any field there.", "check_against_measurements": {"summary": "The barriers were compared with published measurements on 249 pairs, whatever face was measured and with a pair's two barriers related by its measured gap, and were 0.45 eV off for electrons and 0.53 for holes (root mean square), with the largest misses on wide gaps. Their differences between two substrates under one metal beat predicting none, though for electrons only narrowly without the gaps of over 5 eV, but those between two metals on one substrate didn't: they were 0.44 eV off against 0.38, though 70% of those measured at 0.2 eV or more had the right sign. The works were compared with those of 62 pairs, mostly from liquid drops on ceramics or glass and then raised by 28% (the median by which the solid metals' calculated surface energies exceed their liquids' measured surface tensions), and were 0.76 J/m² too high on average, most of all on nitrides, SiC and diamond, and their differences were worse than predicting none (1.04 against 0.54 J/m²). The dipole is unchecked. Where two metals' barriers were calculated to differ by 0.65 eV or more, the measured difference was typically a third of that, so a ranking of metals is the calculation's, and may not hold in real contacts. The 25 electron barriers that were calculated at 0.6 eV or less, with 1.5 eV or more for holes, were 0.5 eV too low on average. About a fifth of the library was added after this comparison: most of its magnets, ordered alloys and semimetals, every crystal of over 24 atoms, and those with Pr, Nd or a noble gas. Eleven electron barriers with those metals, seven of them Cr's, were then 0.77 eV off, or 0.43 without Cr on BN, which was 2.2 eV too low. Three more were stopped unfinished.", "properties": {"electron barrier": {"bar": "missed, with an error in a change of substrate of 0.63 eV, against a bar of 0.40 and 1.31 for predicting no change", "least_change_taken_as_resolved": "0.65 eV"}, "hole barrier": {"bar": "missed, with an error in a change of substrate of 0.80 eV, against a bar of 0.40 and 1.71 for predicting no change", "least_change_taken_as_resolved": "0.8 eV"}}, "failed": {"a barrier's change between two metals on one substrate": "an error of 0.44 eV, against a bar of 0.40 and 0.38 for predicting no change", "work of separation": "an error in a change of 1.04 J/m², against a bar of 0.45 and 0.54 for predicting no change"}}, "known_limit": "Against measurements of liquid metals on crystals with a gap, this method's works of separation did worse than predicting no change. They are those of ideal, clean faces, and can be many times the measured ones, above all on diamond, SiC and nitrides.", "warnings": ["So thin a slab of Bi(01-12) tends to pair its four planes into two bilayers, and then lacks the bulk's interior.", "Nothing tests how far the two crystals would react in time, or whether this interface could be grown. Other faces, endings or oxygen contents can give very different values."], "caution": "Some of these results are doubtful; see the notes after them.", "substrate": {"formula": "MgSe2", "space_group": "Pa-3", "lattice_lengths_A": [6.441, 6.441, 6.441], "face": "(100)", "cells_in_the_ending": 1, "outer_planes_before_relaxing": "Se₂, Mg₂ at 0.7 Å, Se₂ at 1.4 Å", "on_the_relaxed_bare_face": "each element's outermost atom lies at a depth of 0.0 Å for Se and 0.9 Å for Mg", "hse06_gap_eV": 2.67, "r2scan_rvv10_gap_without_spin_orbit_coupling_eV": 2.09, "spin_orbit_coupling_included": true, "bare_ionisation_energy_eV": 5.95, "bare_electron_affinity_eV": 3.29}, "film": {"formula": "Bi", "space_group": "R-3m", "lattice_lengths_A": [4.524, 4.524, 12.052], "face": "(01-12)", "cells_in_the_ending": 1, "outer_planes_before_relaxing": "Bi₂, Bi₂ at 3.4 Å", "note": "The lattice lengths are the unstrained crystal's, and the bare levels the strained film's.", "bare_work_function_eV": 4.0}, "fit": "2 cells of Bi(01-12) on 1 of MgSe₂(100), with [2-201] along [010], in 41.5 Å² and 52 atoms; the film is strained by +0.7% and −5.0% in the plane and +1.5% along its normal", "values": {"electron_barrier_eV": 0.98, "hole_barrier_eV": 1.69, "work_of_separation_J_per_m2": 0.47, "shortest_distance_across_A": 3.19, "interface_dipole_eV": -0.26}, "standard_errors": {"electron_barrier_eV": 0.12, "hole_barrier_eV": 0.12, "interface_dipole_eV": 0.12}, "definitions": {"electron_barrier_eV": "The substrate's conduction edge less the Fermi level.", "hole_barrier_eV": "The Fermi level less the substrate's valence edge.", "work_of_separation_J_per_m2": "The energy to part the interface into two relaxed slabs, with the film still strained.", "shortest_distance_across_A": "The shortest distance between an atom of the substrate and one of the film.", "interface_dipole_eV": "How far joining raises the film's levels against the substrate's, from where a common vacuum level puts them.", "standard_errors": "Rough allowances for tied endings, a field in a slab, charge in r²SCAN's bands or a semimetal's gap on the k-mesh. They aren't statistical, and leave out the method's own error."}, "search": ["the learned potential PET-MAD, with D3's dispersion, relaxed 32 placings, and has a work of separation of 0.41 J/m² for this one", "MgSe₂ ends, before relaxing and in one cell of its face, in Se₂, Mg₂ at 0.7 Å, Se₂ at 1.4 Å", "Bi ends, before relaxing and in one cell of its face, in Bi₂, Bi₂ at 3.4 Å"], "other_endings": [], "bonding": "shortest distance across 3.19 Å (Bi–Se, the film's atom first); contacts within 1.17 times their covalent radii and 0.7 Å of both atoms' shortest: none", "structure": {"cell_A": [[6.441, 0.0, 0.0], [0.0, 6.441, 0.0], [0.0, 0.0, 44.8]], "symbols": "Se Se Mg Mg Se Se Se Se Mg Mg Se Se Se Se Mg Mg Se Se Se Se Mg Mg Se Se Se Se Mg Mg Se Se Se Se Mg Mg Se Se Bi Bi Bi Bi Bi Bi Bi Bi Bi Bi Bi Bi Bi Bi Bi Bi", "substrate_atoms": 36, "positions_from_the_learned_potential_A": [[3.93, 4.03, 7.2], [5.73, 0.81, 7.2], [6.32, 3.25, 8.13], [3.34, 0.03, 8.13], [2.53, 2.61, 8.52], [0.69, 5.83, 8.52], [3.93, 5.73, 10.56], [5.73, 2.51, 10.55], [0.03, 6.42, 11.15], [3.18, 3.2, 11.15], [2.53, 0.69, 11.87], [0.69, 3.91, 11.87], [3.91, 3.91, 13.72], [5.76, 0.69, 13.72], [0.0, 3.22, 14.41], [3.22, 0.0, 14.41], [2.53, 2.53, 15.1], [0.69, 5.76, 15.1], [3.91, 5.76, 16.94], [5.76, 2.53, 16.94], [0.0, 0.0, 17.63], [3.22, 3.22, 17.63], [2.53, 0.69, 18.32], [0.69, 3.91, 18.32], [3.91, 3.92, 20.15], [5.75, 0.7, 20.15], [6.42, 3.22, 20.84], [3.24, 6.44, 20.83], [2.52, 2.53, 21.49], [0.7, 5.74, 21.48], [3.92, 5.81, 23.46], [5.74, 2.6, 23.48], [0.07, 0.05, 23.89], [3.14, 3.26, 23.92], [2.51, 0.78, 24.79], [0.7, 4.02, 24.8], [3.53, 0.94, 37.6], [0.11, 0.74, 37.3], [0.24, 0.87, 34.26], [3.29, 0.71, 34.44], [0.26, 4.1, 31.05], [0.06, 0.7, 30.73], [0.23, 0.89, 27.65], [3.28, 0.69, 27.98], [0.31, 4.16, 37.6], [3.33, 3.96, 37.3], [3.46, 4.09, 34.26], [0.07, 3.93, 34.44], [3.46, 0.86, 31.05], [3.31, 3.91, 30.65], [3.5, 4.09, 27.56], [0.1, 3.93, 27.98]], "relaxed_positions_A": [[3.93, 4.03, 7.2], [5.73, 0.81, 7.2], [6.32, 3.25, 8.13], [3.34, 0.03, 8.13], [2.53, 2.61, 8.52], [0.69, 5.83, 8.52], [3.93, 5.73, 10.56], [5.73, 2.51, 10.55], [0.03, 6.42, 11.15], [3.18, 3.2, 11.15], [2.53, 0.69, 11.87], [0.69, 3.91, 11.87], [3.91, 3.91, 13.72], [5.76, 0.69, 13.72], [0.0, 3.22, 14.41], [3.22, 0.0, 14.41], [2.53, 2.53, 15.1], [0.69, 5.76, 15.1], [3.91, 5.76, 16.94], [5.76, 2.53, 16.94], [0.0, 0.0, 17.63], [3.22, 3.22, 17.63], [2.53, 0.69, 18.32], [0.69, 3.91, 18.32], [3.92, 3.93, 20.16], [5.77, 0.71, 20.16], [6.43, 3.23, 20.88], [3.25, 6.46, 20.87], [2.54, 2.56, 21.53], [0.71, 5.77, 21.52], [3.96, 5.84, 23.46], [5.76, 2.62, 23.49], [0.09, 0.09, 23.98], [3.18, 3.31, 24.0], [2.55, 0.8, 24.8], [0.72, 4.06, 24.79], [3.47, 0.87, 37.49], [0.05, 0.67, 37.19], [0.18, 0.8, 34.15], [3.24, 0.63, 34.34], [0.23, 4.05, 31.02], [0.01, 0.64, 30.69], [0.19, 0.85, 27.56], [3.23, 0.64, 27.92], [0.25, 4.09, 37.49], [3.27, 3.89, 37.19], [3.4, 4.02, 34.15], [0.02, 3.85, 34.34], [3.41, 0.83, 31.0], [3.26, 3.85, 30.66], [3.49, 4.06, 27.52], [0.07, 3.86, 27.93]], "largest_force_eV_per_A": 0.024}, "notes_on_the_results": {"warnings": ["Bi has few states at its Fermi level, which its faces, strain or doping can therefore move, and it's calculated without spin–orbit coupling. On this k-mesh its slab shows a gap of 0.24 eV, within which that level is unsure, and the standard errors allow half of it."]}, "run_times": ["structure search with the learned potential PET-MAD and D3 (52 atoms): 101 s on 16 vCPUs (AMD EPYC).", "r²SCAN+rVV10 potentials and edges of a bulk crystal in our DFT code (12 atoms): 12 s on 16 vCPUs (Intel Xeon).", "HSE06 band edges of a bulk crystal in our DFT code (12 atoms): 14 s on 16 vCPUs (AMD EPYC).", "r²SCAN+rVV10 relaxation of a slab in our DFT code, 3 runs (16 to 52 atoms): 28 to 166 s each on 16 vCPUs (AMD EPYC, Intel Xeon).", "r²SCAN+rVV10 single point of a slab in our DFT code, 3 runs (16 to 52 atoms): 59 to 209 s each on 16 vCPUs (AMD EPYC, Intel Xeon)."]}